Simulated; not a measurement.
{"property": "nucleation of a metal on a surface: a small cluster, flat against heaped", "metal": "Ru", "atoms": 6, "substrate": "bare TiN(100)", "series": ["Ru clusters on bare TiN(100), by the number of atoms", "Clusters of 6 atoms on bare TiN(100), by the metal", "Clusters of 6 Ru atoms, by the substrate"], "slab": "The slab was cut from the bulk crystal, with 4 atomic layers. The lowest 2 are held at the bulk's places. Its cell has 104 atoms. ", "method": "Plane-wave PAW DFT, with a dipole correction, a 3×3 k-mesh and 0.15 eV of Gaussian smearing, from which the energies are extrapolated to none. r²SCAN+rVV10 (cutoff 510 eV) chose the structures. RPBE (510 eV) and PBEsol (510 eV) relaxed those again wherever they give a value, with no wider search. All are on r²SCAN+rVV10's lattice. In the DFT code each final energy had a search for lower electronic states with collinear spins, which doesn't try every magnetic order. There is no spin–orbit, zero-point or thermal term, and no vibrations were calculated. The free atom is in each method's lowest state, which needn't be the real atom's.", "search": "The learned potentials PET-MAD-S v1.6.0 and PET-OMat-S v1.0.0 (with D3) and a third one relaxed 490 random, grown and altered starts, and any that split or came within 4.3 Å of its periodic image was dropped. r²SCAN+rVV10 at 450 eV on a 2×2 k-mesh shifted off Γ began to relax 23 of their low structures, and went on with 4, of which 2 had the full settings. A potential also chose some of the relaxations' steps, but every structure here ends on DFT's own forces (at most 0.06 eV/Å, or 0.08 in the other relaxed methods).", "definitions": "A cluster is heaped if an atom sits on top of others, or stands over 1.2 Å above one and clearly further from the slab, so an upright one counts. Any other is called flat, and can be tilted, puckered or even three-dimensional. Either may be a saddle. One under which a bond of the slab has parted counts apart, as reacted. Reactions, alloying and defects weren't searched for. But for their difference, the energies are of the lower of flat and heaped, and a positive binding is a gain.", "known_errors": "This method missed our own marks against measurements. In r²SCAN+rVV10, dimers' binding on metals had a median error of 47% (0.09 eV; always guessing the measured median gives 34%), too strong in 6 of 14, with the right sign in 10 of 11 changes over 0.1 eV. Lone atoms' binding, nearly all on metals, had a median error of 26% (0.53 eV; always guessing the measured median gives 15%), too strong in 21 of 26, with the right sign in 48 of 62 changes over 0.1 eV. Whether the flat cluster of six is the lower gave the observed wetting in 50 of 59 pairs, and wrongly said 'wets' in 9 and 'does not wet' in 0, while guessing that metals alone are wetted gets 50. No nitride, silica or passivated face was among these. A search of twice the effort from another seed, on 25 random pairs of this sort, ended over 0.1 eV lower for 8 of 129 structures and as much higher for 1 (by at most 1.2 eV, or 11% of that one's binding against free atoms). It found 6 forms that the first hadn't, and missed 3. With a denser mesh (and a metal one layer thicker) or a wider sheet, the binding per atom of 12 clusters of four against free atoms moved by at most 0.09 eV (2%). Heaped less flat moved by at most 0.11 eV (10% of its mean size), but for one case whose new search missed the lowest heap, by 2.0 eV.", "energies_eV": {"heaped less flat, for the whole cluster (positive if flat is lower)": {"r²SCAN+rVV10": -0.36, "RPBE": -0.46, "PBEsol": -0.05}, "binding per atom, against lone adatoms": {"r²SCAN+rVV10": 1.18, "RPBE": 1.12, "PBEsol": 1.31}, "binding of the last atom, against a lone adatom": {"r²SCAN+rVV10": 1.25, "RPBE": 1.15, "PBEsol": 1.4}, "energy per atom over the bulk metal": {"r²SCAN+rVV10": 1.84, "RPBE": 1.71, "PBEsol": 1.91}, "binding per atom, against free atoms": {"r²SCAN+rVV10": 4.83, "RPBE": 4.26, "PBEsol": 5.86}, "binding against two clusters, of 4 and 2 atoms": {"r²SCAN+rVV10": 2.35, "RPBE": 2.35, "PBEsol": 2.35}, "binding against two clusters, of 3 and 3 atoms": {"r²SCAN+rVV10": 2.58, "RPBE": 2.49, "PBEsol": 2.71}}, "agreement_on_the_sign": {"heaped less flat, for the whole cluster (positive if flat is lower)": "too close to tell, as a value is within 0.05 eV of zero", "binding per atom, against lone adatoms": "all 3 methods agree"}, "structures_in_r²SCAN+rVV10": {"surface_cell_ang": [[10.77, 0.0], [0.0, 10.77]], "flat": {"shape": "planar", "raised_atoms": 0, "distances_between_neighbours_ang": [2.41, 2.45, 2.45, 2.51, 2.51, 2.51, 2.51], "each_atom's_nearest_in_the_slab_ang": ["N 1.98", "N 1.99", "N 2.00", "N 1.98", "N 1.99", "N 2.00"], "heights_over_the_clean_slab's_highest_atom_but_H_ang": [1.79, 1.84, 1.84, 1.79, 1.84, 1.84], "largest_move_of_a_slab_atom_but_H_ang": 0.17, "bader_charge_e": -0.82, "atoms'_Hirshfeld_moments_muB": [0.0, 0.7, 0.7, 0.0, -0.7, -0.7], "moment_of_the_cell_muB": 0.0, "work_function_eV": 4.33, "binding_within_the_cluster_lifted_off_and_frozen_eV": 15.6, "binding_of_that_frozen_cluster_to_the_slab_eV": 13.01, "distance_to_its_periodic_image_ang": 5.3, "atoms_from_its_middle_ang": ["Ru 1.00 -0.67 -0.03", "Ru 0.37 2.77 0.02", "Ru 2.41 1.41 0.02", "Ru -1.00 0.67 -0.03", "Ru -0.37 -2.77 0.02", "Ru -2.41 -1.41 0.02"], "nearest_slab_atoms_ang": ["N 1.27 -0.84 -1.99", "N -1.27 0.84 -1.99", "N 0.41 3.34 -1.89", "N -0.41 -3.34 -1.89", "N 2.93 1.67 -1.89", "N -2.93 -1.67 -1.89", "Ti -0.83 -1.25 -1.92", "Ti 0.83 1.25 -1.92", "Ti 1.73 -2.94 -1.90", "Ti -3.38 0.45 -1.90", "Ti 3.38 -0.45 -1.90", "Ti -1.73 2.94 -1.90", "Ti 2.54 3.80 -1.91", "Ti -2.54 -3.81 -1.91", "Ti 0.00 -5.39 -1.87", "Ti 4.99 2.07 -1.93", "Ti -4.99 -2.07 -1.93"]}, "heaped": {"shape": "three-dimensional", "raised_atoms": 1, "distances_between_neighbours_ang": [2.45, 2.48, 2.48, 2.48, 2.52, 2.55, 2.55, 2.58, 2.61], "each_atom's_nearest_in_the_slab_ang": ["N 1.97", "N 2.01", "N 2.02", "N 2.00", "N 1.99", "Ti 3.56"], "heights_over_the_clean_slab's_highest_atom_but_H_ang": [1.78, 1.83, 1.84, 1.8, 1.8, 3.5], "largest_move_of_a_slab_atom_but_H_ang": 0.18, "bader_charge_e": -1.16, "atoms'_Hirshfeld_moments_muB": [0.5, 0.9, 0.5, 0.4, 0.7, 1.0], "moment_of_the_cell_muB": 3.0, "work_function_eV": 3.99, "binding_within_the_cluster_lifted_off_and_frozen_eV": 16.16, "binding_of_that_frozen_cluster_to_the_slab_eV": 12.81, "distance_to_its_periodic_image_ang": 4.9, "atoms_from_its_middle_ang": ["Ru -0.69 -3.37 -0.31", "Ru -1.63 0.39 -0.26", "Ru 0.40 -1.15 -0.25", "Ru 1.91 0.98 -0.29", "Ru -0.18 2.49 -0.29", "Ru 0.18 0.67 1.41"], "nearest_slab_atoms_ang": ["N -1.13 -3.86 -2.17", "N -0.27 2.85 -2.25", "N 2.27 1.16 -2.25", "N -1.96 0.31 -2.24", "N 0.60 -1.34 -2.25", "Ti 1.04 -3.44 -2.08", "Ti -1.58 -1.77 -2.09", "Ti 0.16 0.76 -2.14", "Ti 2.70 -0.94 -2.11", "Ti -2.38 2.42 -2.10", "Ti 1.86 3.27 -2.12", "Ti -0.67 4.87 -2.11", "Ti -4.01 -0.10 -2.18", "Ti 4.32 1.56 -2.18", "Ti -3.21 -4.26 -2.22"]}}, "lone_adatom": {"binding_against_the_free_atom_eV": {"r²SCAN+rVV10": 3.64, "RPBE": 3.14, "PBEsol": 4.56}, "in_r²SCAN+rVV10": {"each_atom's_nearest_in_the_slab_ang": ["N 1.92"], "heights_over_the_clean_slab's_highest_atom_but_H_ang": [1.67], "largest_move_of_a_slab_atom_but_H_ang": 0.2, "bader_charge_e": -0.47, "atoms'_Hirshfeld_moments_muB": [0.0], "moment_of_the_cell_muB": 0.0, "work_function_eV": 2.92}}, "free_atom's_unpaired_electrons": {"r²SCAN+rVV10": 4.0, "RPBE": 4.0, "PBEsol": 4.0}, "bulk_metal_cohesive_energy_eV": {"r²SCAN+rVV10": 6.67, "RPBE": 5.98, "PBEsol": 7.77}, "clean_slab_in_r²SCAN+rVV10": {"work_function_eV": 2.77}, "other_runs": "Those of the lone adatom, the clean slab and the other references are in this pair's record of two atoms, and each smaller cluster's in its own.", "run_times": ["relaxations with a learned potential, and not DFT, 5 runs (110 atoms): 1 to 23 s each on one shared H100.", "search for a cluster's structures on the learned potential PET-MAD-S v1.6.0 (110 atoms): 529 s on 8 vCPUs (AMD EPYC).", "search for a cluster's structures on the learned potential PET-OMat-S v1.0.0 (110 atoms): 482 s on 8 vCPUs (AMD EPYC).", "r²SCAN+rVV10 points of a first look at a cluster, in the DFT code, 11 runs (110 atoms): 170 to 630 s each on 16 vCPUs (AMD EPYC).", "r²SCAN+rVV10 points of a first look at a cluster (first steps chosen on PET-MAD-S v1.6.0, corrected to them), in the DFT code, 7 runs (110 atoms): 199 to 825 s each on 16 vCPUs (AMD EPYC).", "r²SCAN+rVV10 points of a first look at a cluster (first steps chosen on PET-OMat-S v1.0.0, corrected to them), in the DFT code, 5 runs (110 atoms): 227 to 386 s each on 16 vCPUs (AMD EPYC).", "r²SCAN+rVV10 points that relax a cluster (first steps chosen on PET-MAD-S v1.6.0, corrected to them), in the DFT code, 2 runs (110 atoms): 234 to 814 s each on 16 vCPUs (AMD EPYC).", "r²SCAN+rVV10 points that relax a cluster, with the search for lower states (first steps chosen on PET-MAD-S v1.6.0, corrected to them), in the DFT code (110 atoms): 1,098 s on 32 vCPUs (AMD EPYC).", "r²SCAN+rVV10 points that relax a cluster, with the search for lower states (first steps chosen on PET-OMat-S v1.0.0, corrected to them), in the DFT code (110 atoms): 1,440 s on 32 vCPUs (AMD EPYC).", "RPBE points that relax a cluster, with the search for lower states (first steps chosen on PET-MAD-S v1.6.0, corrected to them), in the DFT code (110 atoms): 812 s on 32 vCPUs (AMD EPYC).", "PBEsol points that relax a cluster, with the search for lower states (first steps chosen on PET-MAD-S v1.6.0, corrected to them), in the DFT code (110 atoms): 474 s on 32 vCPUs (Intel Xeon).", "r²SCAN+rVV10 single points of a cluster lifted off its slab, with the search for lower states, in the DFT code, 2 runs (6 atoms): 610 to 1,252 s each on 8 vCPUs (AMD EPYC).", "RPBE points that relax a cluster, with the search for lower states (first steps chosen on PET-OMat-S v1.0.0, corrected to them), in the DFT code (110 atoms): 543 s on 32 vCPUs (AMD EPYC).", "PBEsol points that relax a cluster, with the search for lower states (first steps chosen on PET-OMat-S v1.0.0, corrected to them), in the DFT code (110 atoms): 1,768 s on 32 vCPUs (Intel Xeon)."]}